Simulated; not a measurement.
{"series": "Wet etching by H₂O₂ with NH₃, as an oxidant, with 3 further water molecules: Si–H, with H or GeH₃ on the centre", "what_changes": "the number of GeH₃ groups on the centre", "about": "These values are gathered from the members' own records, and the series may have further members that aren't given here. A pair of members is compared in the methods that have both. The methods disagree on it if two put it in opposite orders, each by more than any stated margin, and it's otherwise too close to tell if one is within that margin. Signs are counted likewise. A percentage is null where the mean size is within the margin. Agreement between methods doesn't show that they're right.", "quantities": [{"quantity": "the free-energy barrier at 25 °C, in kJ/mol, as the largest rise from the separate reactants, their complex or an intermediate", "methods_and_checks": ["Each cluster is a free molecule, whose name gives the bond that breaks after a dash, or as atoms 1 and 2 of its SMILES, and one step's rate isn't a film's etch rate. The functionals' values are def2-TZVPD single points by PySCF 2.15.1, in SMD water unless another continuum is named, on B3LYP-D4's structures, which a learned potential proposed, and with B3LYP-D4's vibrations. Any CCSD(T) is Psi4 1.11's DLPNO, with MP2's correction to the basis limit and ωB97M-V's solvation. The separate reactants are the cluster alone, and the etchant with its waters, each at 1 mol/L but for water, which is pure. Every method's barrier is along the path whose top is the lowest found by ωB97M-V, though it may start from a minimum beside that path, and every method's highest free energy is on that same path, which needn't be the lowest by the other methods. These calculations missed their check against measurements. ωB97M-V's barriers are 13 kJ/mol (17%) off on average for molecules in water, and order 49 of 53 clearly different pairs rightly, but its differences are about as far off as the measured ones are large. Against films' etch rates it's 27 kJ/mol (30%) off for Si, Ge and their compounds, and 44 (54%) too low for metals' oxides. It orders only 24 of 35 clear pairs of films rightly, and wrongly makes nitride faster than silica in dilute HF, and Ge slower than Si in H₂O₂.", "In our oxidations by peroxides, ωB97M-V is on average 14 kJ/mol (about 12% of the barrier) above CCSD(T) at 100 highest saddles whose O–O is over 1.7 Å, by up to 49, but on average level with it at 292 shorter ones. So a barrier with a long O–O is probably too high, and its choice between two mechanisms with unlike O–O lengths is unreliable.", "The products' complex is the lowest oxidised form that was found, which may lie further steps beyond the last saddle.", "The etchant's parts start together, and the cost of bringing them together from a dilute bath is left out."], "members": [{"member": "SiH₃–H", "note": "Oxidation in several steps. Its zero leaves out the coming together of NH₃ and H₂O₂ from a dilute bath, whose free energy is +3 kJ/mol by ωB97M-V at 1 mol/L, from three waters round each.", "ωB97M-V": 112.0, "PBE0-D3(BJ)": 96.1, "r²SCAN-D4": 65.0, "LC-ωPBE-D3(BJ)": 130.5, "CCSD(T)": 105.8, "ωB97M-V in C-PCM": 114.5}, {"member": "SiH₂(GeH₃)–H", "note": "Oxidation in several steps. Its zero leaves out the coming together of NH₃ and H₂O₂ from a dilute bath, whose free energy is +3 kJ/mol by ωB97M-V at 1 mol/L, from three waters round each.", "ωB97M-V": 113.5, "PBE0-D3(BJ)": 95.7, "r²SCAN-D4": 65.6, "LC-ωPBE-D3(BJ)": 133.2, "ωB97M-V in C-PCM": 114.7}, {"member": "SiH(GeH₃)₂–H", "note": "Oxidation in several steps. Its zero leaves out the coming together of NH₃ and H₂O₂ from a dilute bath, whose free energy is +3 kJ/mol by ωB97M-V at 1 mol/L, from three waters round each.", "ωB97M-V": 118.0, "PBE0-D3(BJ)": 100.4, "r²SCAN-D4": 66.6, "LC-ωPBE-D3(BJ)": 138.8, "ωB97M-V in C-PCM": 119.0}, {"member": "Si(GeH₃)₃–H", "note": "Oxidation in several steps. Its zero leaves out the coming together of NH₃ and H₂O₂ from a dilute bath, whose free energy is +3 kJ/mol by ωB97M-V at 1 mol/L, from three waters round each.", "ωB97M-V": 121.5, "PBE0-D3(BJ)": 103.9, "r²SCAN-D4": 68.1, "LC-ωPBE-D3(BJ)": 145.4, "ωB97M-V in C-PCM": 125.6}], "agreement": {"margin": 4.0, "all methods": {"on_each_member's_sign": {"agree": 4, "disagree": 0}, "on_each_pair's_order": {"agree": 0, "disagree": 0, "too_close_to_tell": 6}}, "PBE0-D3(BJ) against ωB97M-V": {"on_each_member's_sign": {"agree": 4, "disagree": 0}, "on_each_pair's_order": {"agree": 4, "disagree": 0, "too_close_to_tell": 2}, "mean_difference": -17.2, "mean_absolute_difference_as_percent_of_the_mean_size": 14.8, "mean_absolute_difference_in_changes_between_members_as_percent_of_their_mean_size": 17.3}, "r²SCAN-D4 against ωB97M-V": {"on_each_member's_sign": {"agree": 4, "disagree": 0}, "on_each_pair's_order": {"agree": 0, "disagree": 0, "too_close_to_tell": 6}, "mean_difference": -49.9, "mean_absolute_difference_as_percent_of_the_mean_size": 42.9, "mean_absolute_difference_in_changes_between_members_as_percent_of_their_mean_size": 68.8}, "LC-ωPBE-D3(BJ) against ωB97M-V": {"on_each_member's_sign": {"agree": 4, "disagree": 0}, "on_each_pair's_order": {"agree": 4, "disagree": 0, "too_close_to_tell": 2}, "mean_difference": 20.7, "mean_absolute_difference_as_percent_of_the_mean_size": 17.8, "mean_absolute_difference_in_changes_between_members_as_percent_of_their_mean_size": 52.4}, "ωB97M-V in C-PCM against ωB97M-V": {"on_each_member's_sign": {"agree": 4, "disagree": 0}, "on_each_pair's_order": {"agree": 4, "disagree": 0, "too_close_to_tell": 2}, "mean_difference": 2.2, "mean_absolute_difference_as_percent_of_the_mean_size": 1.9, "mean_absolute_difference_in_changes_between_members_as_percent_of_their_mean_size": 32.1}}}, {"quantity": "the path's highest free energy above the separate reactants at 25 °C, in kJ/mol", "methods_and_checks": ["Each cluster is a free molecule, whose name gives the bond that breaks after a dash, or as atoms 1 and 2 of its SMILES, and one step's rate isn't a film's etch rate. The functionals' values are def2-TZVPD single points by PySCF 2.15.1, in SMD water unless another continuum is named, on B3LYP-D4's structures, which a learned potential proposed, and with B3LYP-D4's vibrations. Any CCSD(T) is Psi4 1.11's DLPNO, with MP2's correction to the basis limit and ωB97M-V's solvation. The separate reactants are the cluster alone, and the etchant with its waters, each at 1 mol/L but for water, which is pure. Every method's barrier is along the path whose top is the lowest found by ωB97M-V, though it may start from a minimum beside that path, and every method's highest free energy is on that same path, which needn't be the lowest by the other methods. These calculations missed their check against measurements. ωB97M-V's barriers are 13 kJ/mol (17%) off on average for molecules in water, and order 49 of 53 clearly different pairs rightly, but its differences are about as far off as the measured ones are large. Against films' etch rates it's 27 kJ/mol (30%) off for Si, Ge and their compounds, and 44 (54%) too low for metals' oxides. It orders only 24 of 35 clear pairs of films rightly, and wrongly makes nitride faster than silica in dilute HF, and Ge slower than Si in H₂O₂.", "In our oxidations by peroxides, ωB97M-V is on average 14 kJ/mol (about 12% of the barrier) above CCSD(T) at 100 highest saddles whose O–O is over 1.7 Å, by up to 49, but on average level with it at 292 shorter ones. So a barrier with a long O–O is probably too high, and its choice between two mechanisms with unlike O–O lengths is unreliable.", "The products' complex is the lowest oxidised form that was found, which may lie further steps beyond the last saddle.", "The etchant's parts start together, and the cost of bringing them together from a dilute bath is left out."], "members": [{"member": "SiH₃–H", "ωB97M-V": 112.0, "PBE0-D3(BJ)": 96.1, "r²SCAN-D4": 65.0, "LC-ωPBE-D3(BJ)": 130.5, "CCSD(T)": 105.8, "ωB97M-V in C-PCM": 114.5}, {"member": "SiH₂(GeH₃)–H", "ωB97M-V": 113.5, "PBE0-D3(BJ)": 95.7, "r²SCAN-D4": 65.6, "LC-ωPBE-D3(BJ)": 133.2, "ωB97M-V in C-PCM": 114.7}, {"member": "SiH(GeH₃)₂–H", "ωB97M-V": 118.0, "PBE0-D3(BJ)": 100.4, "r²SCAN-D4": 66.6, "LC-ωPBE-D3(BJ)": 138.8, "ωB97M-V in C-PCM": 119.0}, {"member": "Si(GeH₃)₃–H", "ωB97M-V": 121.5, "PBE0-D3(BJ)": 103.9, "r²SCAN-D4": 68.1, "LC-ωPBE-D3(BJ)": 145.4, "ωB97M-V in C-PCM": 125.6}], "agreement": {"margin": 4.0, "all methods": {"on_each_member's_sign": {"agree": 4, "disagree": 0}, "on_each_pair's_order": {"agree": 0, "disagree": 0, "too_close_to_tell": 6}}, "PBE0-D3(BJ) against ωB97M-V": {"on_each_member's_sign": {"agree": 4, "disagree": 0}, "on_each_pair's_order": {"agree": 4, "disagree": 0, "too_close_to_tell": 2}, "mean_difference": -17.2, "mean_absolute_difference_as_percent_of_the_mean_size": 14.8, "mean_absolute_difference_in_changes_between_members_as_percent_of_their_mean_size": 17.3}, "r²SCAN-D4 against ωB97M-V": {"on_each_member's_sign": {"agree": 4, "disagree": 0}, "on_each_pair's_order": {"agree": 0, "disagree": 0, "too_close_to_tell": 6}, "mean_difference": -49.9, "mean_absolute_difference_as_percent_of_the_mean_size": 42.9, "mean_absolute_difference_in_changes_between_members_as_percent_of_their_mean_size": 68.8}, "LC-ωPBE-D3(BJ) against ωB97M-V": {"on_each_member's_sign": {"agree": 4, "disagree": 0}, "on_each_pair's_order": {"agree": 4, "disagree": 0, "too_close_to_tell": 2}, "mean_difference": 20.7, "mean_absolute_difference_as_percent_of_the_mean_size": 17.8, "mean_absolute_difference_in_changes_between_members_as_percent_of_their_mean_size": 52.4}, "ωB97M-V in C-PCM against ωB97M-V": {"on_each_member's_sign": {"agree": 4, "disagree": 0}, "on_each_pair's_order": {"agree": 4, "disagree": 0, "too_close_to_tell": 2}, "mean_difference": 2.2, "mean_absolute_difference_as_percent_of_the_mean_size": 1.9, "mean_absolute_difference_in_changes_between_members_as_percent_of_their_mean_size": 32.1}}}]}